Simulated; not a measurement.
{"material": "I4₁/amd ZrSiO₄(110) on I-42d AgGaTe₂(110)", "family": "junctions of semiconductors and insulators", "design": {"substrate": "AgGaTe2", "film": "ZrSiO4", "fit": 1}, "method": "One abrupt interface between two stoichiometric slabs in vacuum, at 0 K, with the film strained to the substrate. Indices are on the axes of each space group's standard setting. Each crystal was relaxed beforehand in r²SCAN+rVV10 in VASP. The learned potential PET-MAD ranked its faces and endings, and with D3 chose the arrangement, and but for magnetic metals and some other magnets set the film's thinning and inner displacements and each slab's far face, which DFT holds as they are. r²SCAN+rVV10 in our DFT code (PAW, 480 eV, dipole correction) relaxed up to 6 Å on each side of the interface, and the same atoms of each slab alone, for up to three pairs of endings. The values are those of the pair with the highest work of separation less the cost of its two cuts, which is the potential's less what the bare slabs gain in DFT. Band edges are those of the unstrained bulk crystals in HSE06, plus any spin–orbit shift from r²SCAN in VASP, lined up by the atoms' potentials in each slab's middle, and followed to the interface along any field there.", "check_against_measurements": {"summary": "The valence offsets were compared with published measurements on 103 pairs, whatever face was measured, and the conduction offsets on 40, many of them derived from measured gaps. They were 0.91 and 0.93 eV off (root mean square). Half of the valence offsets were within 0.38 eV, but 19 missed by over 1 eV, and the worst by 3.9 eV. Sorted afterwards, those with a face that is said to be made neutral by a partly filled plane, or with a warning of a field, did no better than predicting no change, and those with a gap of over 6 eV were about 1.2 eV off. The work and the dipole are unchecked. About a fifth of the library was added after this comparison: most of its magnets, ordered alloys and semimetals, every crystal of over 24 atoms, and those with Pr, Nd or a noble gas.", "properties": {"valence offset": {"bar": "missed, with a mean error in a change of 0.92 eV, against a bar of 0.35 and 1.76 for predicting no change", "least_change_taken_as_resolved": "0.95 eV"}, "conduction offset": {"bar": "missed, with a mean error in a change of 0.70 eV, against a bar of 0.35 and 1.42 for predicting no change", "least_change_taken_as_resolved": "0.95 eV"}}}, "known_limit": "Our DFT code often warns that a k-mesh, which is shifted off Γ, lacks the crystal's symmetry. For 107 bulk crystals with that warning, the HSE06 gaps were within 0.1 eV of VASP's. Its effect on the slabs is untested.", "warnings": ["Nothing tests how far the two crystals would react in time, or whether this interface could be grown. Other faces, endings or oxygen contents can give very different values."], "substrate": {"formula": "AgGaTe2", "space_group": "I-42d", "lattice_lengths_A": [6.32, 6.32, 12.068], "face": "(110)", "cells_in_the_ending": 1, "outer_planes_before_relaxing": "AgGaTe₂, AgGaTe₂ at 2.3 Å", "on_the_relaxed_bare_face": "each element's outermost atom lies at a depth of 0.0 Å for Te, 1.2 Å for Ga and 1.2 Å for Ag", "hse06_gap_eV": 1.06, "r2scan_rvv10_gap_without_spin_orbit_coupling_eV": 0.77, "spin_orbit_coupling_included": true, "bare_ionisation_energy_eV": 5.2, "bare_electron_affinity_eV": 4.14}, "film": {"formula": "ZrSiO4", "space_group": "I4_1/amd", "lattice_lengths_A": [6.605, 6.605, 5.99], "face": "(110)", "cells_in_the_ending": 1, "outer_planes_before_relaxing": "O₂, ZrSi at 0.9 Å, O₂ at 1.7 Å, O₂ at 2.3 Å", "on_the_relaxed_bare_face": "each element's outermost atom lies at a depth of 0.0 Å for O, 0.8 Å for Si and 1.0 Å for Zr", "note": "The lattice lengths are the unstrained crystal's, and the bare levels the strained film's.", "hse06_gap_eV": 6.49, "r2scan_rvv10_gap_without_spin_orbit_coupling_eV": 5.27, "spin_orbit_coupling_included": true, "bare_ionisation_energy_eV": 9.2, "bare_electron_affinity_eV": 2.71}, "fit": "4 cells of ZrSiO₄(110) on 2 of AgGaTe₂(110), with [1-10] along [1-10], in 107.9 Å² and 272 atoms; the film is strained by +0.7% and −4.3% in the plane and +2.7% along its normal", "values": {"valence_offset_eV": -4.02, "conduction_offset_eV": 1.41, "work_of_separation_J_per_m2": 0.4, "shortest_distance_across_A": 1.97, "interface_dipole_eV": -0.02, "alignment": "straddling (type I), with the lower conduction edge in AgGaTe₂ and the higher valence edge in AgGaTe₂"}, "standard_errors": {}, "definitions": {"valence_offset_eV": "The film's valence edge less the substrate's.", "conduction_offset_eV": "The film's conduction edge less the substrate's.", "work_of_separation_J_per_m2": "The energy to part the interface into two relaxed slabs, with the film still strained.", "shortest_distance_across_A": "The shortest distance between an atom of the substrate and one of the film.", "interface_dipole_eV": "How far joining raises the film's levels against the substrate's, from where a common vacuum level puts them."}, "search": ["the learned potential PET-MAD, with D3's dispersion, relaxed 32 placings, and has a work of separation of 0.47 J/m² for this one", "AgGaTe₂ ends, before relaxing and in one cell of its face, in AgGaTe₂, AgGaTe₂ at 2.3 Å", "ZrSiO₄ ends, before relaxing and in one cell of its face, in O₂, ZrSi at 0.9 Å, O₂ at 1.7 Å, O₂ at 2.3 Å"], "other_endings": [], "bonding": "shortest distance across 1.97 Å (O–Ga, the film's atom first); contacts within 1.17 times their covalent radii and 0.7 Å of both atoms' shortest: O–Ga 1.9 per nm² at 1.97–2.00 Å, Zr–Te 2.8 per nm² at 3.12–3.49 Å", "structure": {"cell_A": [[5.319, 7.182, 0.0], [-9.698, 7.182, 0.0], [0.0, 0.0, 56.0]], "symbols": "Te Ag Ga Te Te Ag Ga Te Te Ag Ga Te Te Ag Ga Te Te Ag Ga Te Te Ag Ga Te Te Ag Ga Te Te Ag Ga Te Te Ag Ga Te Te Ag Ga Te Te Ag Ga Te Te Ag Ga Te Te Ag Ga Te Te Ag Ga Te Te Ag Ga Te Te Ag Ga Te Te Ag Ga Te Te Ag Ga Te Te Ag Ga Te Te Ag Ga Te O O Zr Si O O O O Zr Si O O O O Zr Si O O O O Zr Si O O O O Zr Si O O O O Zr Si O O O O Zr Si O O O O Zr Si O O O O Zr Si O O O O Zr Si O O O O Zr Si O O O O Zr Si O O O O Zr Si O O O O Zr Si O O O O Zr Si O O O O Zr Si O O O O Zr Si O O O O Zr Si O O O O Zr Si O O O O Zr Si O O O O Zr Si O O O O Zr Si O O O O Zr Si O O O O Zr Si O O O O Zr Si O O O O Zr Si O O O O Zr Si O O O O Zr Si O O O O Zr Si O O O O Zr Si O O O O Zr Si O O O O Zr Si O O", "substrate_atoms": 80, "positions_from_the_learned_potential_A": [[-1.16, 6.2, 7.42], [-6.53, 7.34, 8.64], [-1.44, 3.99, 8.57], [-5.92, 10.04, 8.03], [0.12, 2.63, 10.14], [-4.15, 14.11, 9.97], [2.58, 3.6, 10.23], [2.8, 6.22, 10.34], [-5.87, 9.81, 12.36], [-1.09, 3.59, 12.44], [-5.94, 7.18, 12.44], [-0.93, 6.35, 12.52], [2.82, 6.35, 14.6], [2.66, 3.59, 14.68], [-0.0, 0.0, 14.68], [0.07, 2.63, 14.76], [-1.02, 6.22, 16.83], [-5.94, 7.18, 16.91], [-1.09, 3.59, 16.91], [-5.78, 9.94, 16.99], [0.16, 2.76, 19.07], [-0.0, 0.0, 19.15], [2.66, 3.59, 19.15], [2.73, 6.22, 19.22], [-5.87, 9.81, 21.3], [-1.09, 3.59, 21.38], [-5.94, 7.18, 21.38], [-0.93, 6.35, 21.46], [2.96, 6.17, 23.39], [-6.96, 10.56, 23.78], [-9.64, 7.23, 23.63], [0.07, 2.65, 23.64], [-0.99, 6.14, 25.69], [1.7, 7.01, 25.59], [-1.17, 3.5, 25.84], [-5.78, 10.05, 26.23], [0.31, 2.49, 27.7], [4.65, 6.91, 27.49], [2.3, 4.23, 27.9], [2.04, 6.77, 28.31], [-3.35, 13.38, 7.42], [0.98, 7.34, 8.64], [-3.63, 11.17, 8.57], [-3.73, 2.85, 8.03], [-2.06, 9.81, 10.14], [-1.96, 6.93, 9.97], [0.39, 10.78, 10.23], [-4.71, 6.22, 10.34], [1.64, 9.81, 12.36], [-3.28, 10.77, 12.44], [1.56, 7.18, 12.44], [-8.44, 6.35, 12.52], [-4.68, 6.35, 14.6], [-4.85, 3.59, 14.68], [-2.19, 7.18, 14.68], [-2.12, 9.81, 14.76], [-3.21, 13.4, 16.83], [1.56, 7.18, 16.91], [-3.28, 10.77, 16.91], [-3.59, 2.76, 16.99], [-2.02, 9.94, 19.07], [-2.19, 7.18, 19.15], [-4.85, 3.59, 19.15], [-4.78, 6.22, 19.22], [1.64, 9.81, 21.3], [-3.28, 10.77, 21.38], [1.56, 7.18, 21.38], [-8.44, 6.35, 21.46], [-4.79, 6.49, 23.68], [-4.92, 3.74, 23.56], [-2.24, 7.16, 23.62], [-2.14, 9.81, 23.7], [-8.37, 6.34, 25.76], [-5.59, 7.22, 26.48], [-3.34, 10.94, 25.78], [1.7, 9.77, 25.71], [-2.18, 10.13, 27.95], [-2.56, 7.44, 27.49], [0.41, 10.42, 27.88], [-4.43, 5.65, 28.48], [0.07, 7.37, 48.58], [-2.21, 4.98, 48.58], [-1.18, 3.48, 47.55], [-3.61, 5.28, 47.78], [1.25, 8.42, 46.81], [-3.38, 3.94, 46.81], [-0.49, 10.23, 46.09], [-1.64, 2.13, 46.08], [1.6, 9.77, 45.25], [-1.06, 6.18, 45.22], [-4.79, 4.4, 44.35], [2.66, 7.95, 44.35], [-2.54, 3.46, 43.72], [0.41, 8.89, 43.73], [-3.6, 5.28, 42.84], [-1.18, 3.48, 42.84], [-1.56, 4.79, 41.96], [-0.57, 7.56, 41.96], [1.97, 8.46, 41.33], [-4.1, 3.89, 41.33], [-1.06, 6.18, 40.45], [1.6, 9.77, 40.44], [-2.36, 2.61, 39.56], [0.24, 9.74, 39.56], [0.12, 7.05, 38.93], [-2.24, 5.3, 38.93], [-0.95, 8.87, 38.04], [-3.61, 5.28, 38.05], [1.1, 8.38, 37.16], [-3.23, 3.97, 37.16], [-0.46, 10.26, 36.53], [-1.67, 2.09, 36.53], [1.6, 9.77, 35.65], [-1.06, 6.18, 35.65], [-4.79, 4.41, 34.76], [2.67, 7.95, 34.75], [-2.56, 3.45, 34.11], [0.43, 8.92, 34.08], [-3.62, 5.25, 33.24], [-1.19, 3.46, 33.26], [-1.55, 4.8, 32.4], [-0.58, 7.53, 32.39], [1.89, 8.42, 31.66], [-4.04, 3.91, 31.62], [-0.85, 11.69, 30.82], [1.7, 9.77, 30.73], [-2.2, 2.43, 29.97], [0.39, 9.83, 29.72], [-0.16, 1.98, 48.58], [2.88, 6.77, 48.58], [3.9, 5.28, 47.55], [1.48, 7.08, 47.78], [1.02, 3.03, 46.81], [1.71, 5.73, 46.81], [-0.72, 4.84, 46.09], [-6.25, 11.11, 46.08], [1.36, 4.38, 45.25], [4.02, 7.97, 45.22], [0.3, 6.2, 44.35], [-7.27, 9.74, 44.35], [2.54, 5.25, 43.72], [0.18, 3.5, 43.73], [1.48, 7.07, 42.84], [3.9, 5.28, 42.84], [3.53, 6.58, 41.96], [-0.81, 2.18, 41.96], [1.73, 3.07, 41.33], [0.99, 5.68, 41.33], [4.02, 7.97, 40.45], [1.36, 4.38, 40.44], [2.72, 4.41, 39.56], [-0.0, 4.35, 39.56], [-0.12, 1.66, 38.93], [2.84, 7.1, 38.93], [-1.18, 3.48, 38.04], [1.48, 7.07, 38.05], [0.87, 2.99, 37.16], [1.85, 5.77, 37.16], [-0.69, 4.87, 36.53], [-6.29, 11.07, 36.53], [1.36, 4.38, 35.65], [4.02, 7.97, 35.65], [0.3, 6.2, 34.75], [-7.27, 9.74, 34.75], [2.55, 5.25, 34.12], [0.16, 3.5, 34.13], [1.49, 7.08, 33.25], [3.91, 5.29, 33.25], [3.55, 6.61, 32.38], [-0.84, 2.14, 32.39], [1.65, 3.05, 31.74], [1.12, 5.7, 31.7], [-1.07, 6.17, 30.96], [1.29, 4.34, 30.79], [2.64, 3.94, 29.81], [-0.11, 4.6, 30.0], [-4.78, 10.96, 48.58], [-7.05, 8.57, 48.58], [-6.03, 7.07, 47.55], [1.24, 1.69, 47.78], [-3.6, 12.01, 46.81], [-8.23, 7.53, 46.81], [4.36, 6.64, 46.09], [-6.49, 5.72, 46.08], [-3.25, 13.36, 45.25], [-5.91, 9.77, 45.22], [0.06, 0.81, 44.35], [-2.19, 11.54, 44.35], [-7.39, 7.05, 43.72], [-4.44, 12.48, 43.73], [1.24, 1.69, 42.84], [-6.03, 7.07, 42.84], [-6.4, 8.38, 41.96], [-5.42, 11.15, 41.96], [-2.88, 12.05, 41.33], [-8.95, 7.48, 41.33], [-5.91, 9.77, 40.45], [-3.25, 13.36, 40.44], [-7.21, 6.2, 39.56], [-4.61, 13.33, 39.56], [-4.73, 10.64, 38.93], [-7.09, 8.89, 38.93], [3.9, 5.28, 38.04], [1.24, 1.69, 38.05], [-3.74, 11.97, 37.16], [-8.08, 7.56, 37.16], [4.39, 6.67, 36.53], [-6.52, 5.68, 36.53], [-3.25, 13.36, 35.65], [-5.91, 9.77, 35.65], [0.06, 0.81, 34.76], [-2.17, 11.55, 34.74], [-7.41, 7.04, 34.12], [-4.42, 12.49, 34.1], [1.21, 1.68, 33.27], [-6.04, 7.04, 33.28], [-6.4, 8.35, 32.38], [-5.44, 11.16, 32.33], [-2.96, 12.01, 31.63], [-8.9, 7.53, 31.7], [4.0, 7.96, 30.87], [-3.26, 13.4, 30.75], [-7.16, 6.15, 29.99], [-4.64, 13.54, 29.9], [-5.01, 5.58, 48.58], [-1.97, 10.36, 48.58], [-0.95, 8.87, 47.55], [-3.37, 10.67, 47.78], [-3.83, 6.62, 46.81], [-3.14, 9.32, 46.81], [-5.57, 8.43, 46.09], [-1.4, 7.52, 46.08], [-3.49, 7.97, 45.25], [-0.83, 11.56, 45.22], [-4.55, 9.79, 44.35], [-2.42, 6.15, 44.35], [-2.31, 8.84, 43.72], [-4.67, 7.1, 43.73], [-3.37, 10.67, 42.84], [-0.95, 8.87, 42.84], [-1.32, 10.17, 41.96], [-5.66, 5.77, 41.96], [-3.11, 6.67, 41.33], [-3.86, 9.27, 41.33], [-0.83, 11.56, 40.45], [-3.49, 7.97, 40.44], [-2.13, 8.0, 39.56], [-4.85, 7.95, 39.56], [-4.97, 5.25, 38.93], [-2.01, 10.69, 38.93], [-6.03, 7.07, 38.04], [-3.37, 10.66, 38.05], [-3.98, 6.58, 37.16], [-3.0, 9.36, 37.16], [-5.54, 8.46, 36.53], [-1.44, 7.48, 36.53], [-3.49, 7.97, 35.65], [-0.83, 11.56, 35.65], [-4.56, 9.79, 34.74], [-2.42, 6.15, 34.75], [-2.28, 8.88, 34.1], [-4.67, 7.08, 34.12], [-3.33, 10.68, 33.24], [-0.93, 8.9, 33.21], [-1.28, 10.19, 32.27], [-5.7, 5.72, 32.4], [-3.24, 6.64, 31.7], [-3.78, 9.28, 31.75], [-5.87, 9.69, 31.01], [-3.47, 7.98, 30.76], [-2.05, 7.75, 29.98], [-4.85, 8.31, 29.91]], "relaxed_positions_A": [[-1.16, 6.2, 7.42], [-6.53, 7.34, 8.64], [-1.44, 3.99, 8.57], [-5.92, 10.04, 8.03], [0.12, 2.63, 10.14], [-4.15, 14.11, 9.97], [2.58, 3.6, 10.23], [2.8, 6.22, 10.34], [-5.87, 9.81, 12.36], [-1.09, 3.59, 12.44], [-5.94, 7.18, 12.44], [-0.93, 6.35, 12.52], [2.82, 6.35, 14.6], [2.66, 3.59, 14.68], [0.0, 0.0, 14.68], [0.07, 2.63, 14.76], [-1.02, 6.22, 16.83], [-5.94, 7.18, 16.91], [-1.09, 3.59, 16.91], [-5.78, 9.94, 16.99], [0.16, 2.76, 19.07], [0.0, 0.0, 19.15], [2.66, 3.59, 19.15], [2.73, 6.22, 19.22], [-5.87, 9.81, 21.3], [-1.09, 3.59, 21.38], [-5.94, 7.18, 21.38], [-0.93, 6.35, 21.46], [2.97, 6.17, 23.4], [-7.01, 10.56, 23.75], [-9.64, 7.23, 23.61], [0.03, 2.66, 23.67], [-1.0, 6.12, 25.7], [1.64, 7.05, 25.56], [-1.18, 3.47, 25.9], [-5.81, 10.01, 26.2], [0.36, 2.44, 27.73], [4.61, 6.91, 27.39], [2.31, 4.23, 27.87], [2.08, 6.78, 28.31], [-3.35, 13.38, 7.42], [0.98, 7.34, 8.64], [-3.63, 11.17, 8.57], [-3.73, 2.85, 8.03], [-2.06, 9.81, 10.14], [-1.96, 6.93, 9.97], [0.39, 10.78, 10.23], [-4.71, 6.22, 10.34], [1.64, 9.81, 12.36], [-3.28, 10.77, 12.44], [1.56, 7.18, 12.44], [-8.44, 6.35, 12.52], [-4.68, 6.35, 14.6], [-4.85, 3.59, 14.68], [-2.19, 7.18, 14.68], [-2.12, 9.81, 14.76], [-3.21, 13.4, 16.83], [1.56, 7.18, 16.91], [-3.28, 10.77, 16.91], [-3.59, 2.76, 16.99], [-2.02, 9.94, 19.07], [-2.19, 7.18, 19.15], [-4.85, 3.59, 19.15], [-4.78, 6.22, 19.22], [1.64, 9.81, 21.3], [-3.28, 10.77, 21.38], [1.56, 7.18, 21.38], [-8.44, 6.35, 21.46], [-4.78, 6.51, 23.68], [-4.93, 3.78, 23.51], [-2.23, 7.15, 23.61], [-2.13, 9.79, 23.71], [-8.37, 6.31, 25.74], [-5.6, 7.14, 26.48], [-3.37, 10.91, 25.75], [1.66, 9.79, 25.7], [-2.25, 10.15, 27.99], [-2.59, 7.5, 27.4], [0.35, 10.42, 27.86], [-4.4, 5.64, 28.48], [0.08, 7.37, 48.55], [-2.2, 4.97, 48.56], [-1.18, 3.48, 47.53], [-3.6, 5.27, 47.75], [1.26, 8.41, 46.79], [-3.37, 3.93, 46.78], [-0.48, 10.22, 46.06], [-1.63, 2.12, 46.06], [1.6, 9.76, 45.22], [-1.06, 6.17, 45.2], [-4.78, 4.4, 44.33], [2.67, 7.94, 44.33], [-2.54, 3.45, 43.7], [0.42, 8.89, 43.7], [-3.6, 5.27, 42.81], [-1.18, 3.48, 42.82], [-1.55, 4.78, 41.93], [-0.57, 7.56, 41.93], [1.98, 8.46, 41.3], [-4.09, 3.88, 41.3], [-1.06, 6.17, 40.42], [1.6, 9.76, 40.42], [-2.35, 2.61, 39.54], [0.24, 9.74, 39.53], [0.12, 7.04, 38.9], [-2.24, 5.3, 38.9], [-0.94, 8.87, 38.02], [-3.6, 5.27, 38.02], [1.11, 8.37, 37.14], [-3.23, 3.97, 37.14], [-0.45, 10.25, 36.5], [-1.67, 2.09, 36.51], [1.6, 9.76, 35.62], [-1.06, 6.17, 35.62], [-4.78, 4.41, 34.75], [2.67, 7.94, 34.74], [-2.55, 3.44, 34.1], [0.43, 8.92, 34.09], [-3.61, 5.25, 33.22], [-1.19, 3.46, 33.24], [-1.55, 4.8, 32.4], [-0.56, 7.52, 32.4], [1.89, 8.42, 31.66], [-4.04, 3.9, 31.64], [-0.85, 11.69, 30.79], [1.68, 9.76, 30.72], [-2.22, 2.42, 29.96], [0.36, 9.85, 29.74], [-0.16, 1.98, 48.55], [2.88, 6.77, 48.56], [3.91, 5.27, 47.53], [1.48, 7.07, 47.75], [1.02, 3.03, 46.79], [1.71, 5.73, 46.78], [-0.72, 4.84, 46.06], [-6.25, 11.1, 46.06], [1.37, 4.38, 45.22], [4.03, 7.97, 45.2], [0.3, 6.19, 44.33], [-7.27, 9.74, 44.33], [2.55, 5.25, 43.7], [0.18, 3.5, 43.7], [1.49, 7.07, 42.81], [3.91, 5.27, 42.82], [3.54, 6.58, 41.93], [-0.8, 2.17, 41.93], [1.74, 3.07, 41.3], [0.99, 5.68, 41.3], [4.03, 7.97, 40.42], [1.37, 4.38, 40.42], [2.73, 4.4, 39.54], [0.01, 4.35, 39.53], [-0.11, 1.65, 38.9], [2.85, 7.09, 38.9], [-1.17, 3.48, 38.02], [1.48, 7.07, 38.02], [0.88, 2.98, 37.14], [1.86, 5.76, 37.14], [-0.68, 4.86, 36.5], [-6.28, 11.06, 36.51], [1.37, 4.38, 35.62], [4.03, 7.97, 35.62], [0.31, 6.2, 34.75], [-7.27, 9.73, 34.74], [2.57, 5.24, 34.11], [0.17, 3.5, 34.12], [1.5, 7.08, 33.22], [3.92, 5.29, 33.23], [3.56, 6.62, 32.37], [-0.83, 2.13, 32.38], [1.66, 3.05, 31.73], [1.13, 5.68, 31.7], [-1.06, 6.16, 30.94], [1.31, 4.34, 30.76], [2.67, 3.96, 29.81], [-0.1, 4.6, 29.99], [-4.77, 10.96, 48.55], [-7.05, 8.56, 48.56], [-6.03, 7.07, 47.53], [1.25, 1.68, 47.75], [-3.59, 12.0, 46.79], [-8.22, 7.52, 46.78], [4.37, 6.63, 46.06], [-6.48, 5.72, 46.06], [-3.25, 13.35, 45.22], [-5.91, 9.76, 45.2], [0.07, 0.81, 44.33], [-2.18, 11.53, 44.33], [-7.38, 7.04, 43.7], [-4.43, 12.48, 43.7], [1.25, 1.68, 42.81], [-6.02, 7.07, 42.82], [-6.4, 8.37, 41.93], [-5.42, 11.15, 41.93], [-2.87, 12.05, 41.3], [-8.94, 7.47, 41.3], [-5.91, 9.76, 40.42], [-3.25, 13.35, 40.42], [-7.2, 6.2, 39.54], [-4.61, 13.33, 39.53], [-4.73, 10.63, 38.9], [-7.09, 8.89, 38.9], [3.91, 5.27, 38.02], [1.25, 1.68, 38.02], [-3.74, 11.96, 37.14], [-8.07, 7.56, 37.14], [4.4, 6.66, 36.5], [-6.52, 5.68, 36.51], [-3.25, 13.35, 35.62], [-5.91, 9.76, 35.62], [0.07, 0.81, 34.75], [-2.17, 11.54, 34.73], [-7.4, 7.03, 34.11], [-4.41, 12.49, 34.09], [1.22, 1.68, 33.23], [-6.03, 7.04, 33.25], [-6.39, 8.37, 32.38], [-5.42, 11.15, 32.33], [-2.96, 12.01, 31.62], [-8.89, 7.53, 31.67], [4.01, 7.95, 30.83], [-3.26, 13.39, 30.73], [-7.16, 6.14, 29.97], [-4.65, 13.52, 29.89], [-5.01, 5.57, 48.55], [-1.96, 10.36, 48.56], [-0.94, 8.86, 47.53], [-3.37, 10.66, 47.75], [-3.83, 6.62, 46.79], [-3.14, 9.32, 46.78], [-5.56, 8.43, 46.06], [-1.4, 7.51, 46.06], [-3.48, 7.97, 45.22], [-0.82, 11.56, 45.2], [-4.55, 9.78, 44.33], [-2.42, 6.15, 44.33], [-2.3, 8.84, 43.7], [-4.67, 7.09, 43.7], [-3.36, 10.66, 42.81], [-0.94, 8.86, 42.82], [-1.31, 10.17, 41.93], [-5.65, 5.76, 41.93], [-3.11, 6.66, 41.3], [-3.86, 9.27, 41.3], [-0.82, 11.56, 40.42], [-3.48, 7.97, 40.42], [-2.12, 7.99, 39.54], [-4.84, 7.94, 39.53], [-4.96, 5.25, 38.9], [-2.0, 10.68, 38.9], [-6.02, 7.07, 38.02], [-3.36, 10.66, 38.02], [-3.97, 6.58, 37.14], [-2.99, 9.35, 37.14], [-5.53, 8.46, 36.5], [-1.43, 7.47, 36.51], [-3.48, 7.97, 35.62], [-0.82, 11.56, 35.62], [-4.55, 9.79, 34.73], [-2.42, 6.14, 34.74], [-2.28, 8.86, 34.1], [-4.67, 7.08, 34.12], [-3.33, 10.68, 33.21], [-0.92, 8.89, 33.2], [-1.28, 10.19, 32.28], [-5.69, 5.72, 32.38], [-3.22, 6.64, 31.71], [-3.77, 9.28, 31.74], [-5.87, 9.7, 30.97], [-3.46, 7.97, 30.76], [-2.02, 7.75, 29.99], [-4.85, 8.29, 29.92]], "largest_force_eV_per_A": 0.049}, "run_times": ["structure search with the learned potential PET-MAD and D3 (272 atoms): 688 s on 16 vCPUs (Intel Xeon).", "r²SCAN+rVV10 potentials and edges of a bulk crystal in our DFT code, 2 runs (8 to 12 atoms): 5 to 8 s each on 16 vCPUs (AMD EPYC).", "HSE06 band edges of a bulk crystal in our DFT code, 2 runs (8 to 12 atoms): 9 to 13 s each on 16 vCPUs (AMD EPYC).", "r²SCAN+rVV10 relaxation of a slab in our DFT code, 3 runs (80 to 272 atoms): 123 to 1,483 s each on 16 vCPUs (Intel Xeon).", "r²SCAN+rVV10 single point of a slab in our DFT code (272 atoms): 275 s on 60 vCPUs (Intel Xeon).", "r²SCAN+rVV10 single point of a slab in our DFT code, 2 runs (80 to 192 atoms): 122 s each on 16 vCPUs (Intel Xeon)."]}